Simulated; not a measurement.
{"series": "O replaced by 2 X (5.7 per nm², or 1/2 for each (1×1) cell of the unreconstructed face), on bare MgO(100)", "what_changes": "the halogen X", "about": "These values are gathered from the members' own records, and the series may have further members that aren't given here. A pair of members is compared in the methods that have both. The methods disagree on it if two put it in opposite orders, each by more than any stated margin, and it's otherwise too close to tell if one is within that margin. Signs are counted likewise. A percentage is null where the mean size is within the margin. Agreement between methods doesn't show that they're right.", "quantities": [{"quantity": "the mean energy of O(surface) + 2 HX(g) → 2 X(surface) + H₂O(g), in eV", "methods_and_checks": ["r²SCAN+rVV10, on the lowest structures that a search on learned potentials and DFT's relaxations found. A mean or a change counts from the starting surface. RPBE, rev-vdW-DF2 and HSE06 are single points on the r²SCAN+rVV10 structures and lattice, and of those only rev-vdW-DF2 has dispersion. The cell keeps the untreated lattice, so a modified layer can be strained. Energies have no zero-point, thermal or spin–orbit terms, and none is a barrier. These values haven't been checked against measurements."], "members": [{"member": "F", "note": "Back bonds broken in the cell, besides those of the atoms that were exchanged: 4. Added atoms that lie beneath a neighbour: 0. Atoms other than H, N, O, S and halogens that lie over 1.2 Å from the starting places that they best match: 4 Mg (up to 5.1 Å; 4 lifted by over 1.5 Å, and at most 2.1). New bonds among the surface's own atoms: 4 Mg–O.", "r²SCAN+rVV10": -2.4, "RPBE": -1.95, "rev-vdW-DF2": -2.15, "HSE06": -2.23}, {"member": "Cl", "note": "Back bonds broken in the cell, besides those of the atoms that were exchanged: 6. Added atoms that lie beneath a neighbour: 6. Atoms other than H, N, O, S and halogens that lie over 1.2 Å from the starting places that they best match: 6 Mg (up to 5.4 Å; 6 lifted by over 1.5 Å, and at most 2.5). New bonds among the surface's own atoms: 2 Mg–O.", "r²SCAN+rVV10": -1.16, "RPBE": -0.63, "rev-vdW-DF2": -0.98, "HSE06": -0.96}, {"member": "Br", "note": "Back bonds broken in the cell, besides those of the atoms that were exchanged: 5. Added atoms that lie beneath a neighbour: 5. Atoms other than H, N, O, S and halogens that lie over 1.2 Å from the starting places that they best match: 5 Mg (up to 7.7 Å; 4 lifted by over 1.5 Å, and at most 5.4).", "r²SCAN+rVV10": -1.01, "RPBE": -0.65, "rev-vdW-DF2": -0.84, "HSE06": -0.91}], "agreement": {"margin": 0.03, "all methods": {"on_each_member's_sign": {"agree": 3, "disagree": 0}, "on_each_pair's_order": {"agree": 2, "disagree": 0, "too_close_to_tell": 1}}, "RPBE against r²SCAN+rVV10": {"on_each_member's_sign": {"agree": 3, "disagree": 0}, "on_each_pair's_order": {"agree": 2, "disagree": 0, "too_close_to_tell": 1}, "mean_difference": 0.447, "mean_absolute_difference_as_percent_of_the_mean_size": 29.3, "mean_absolute_difference_in_changes_between_members_as_percent_of_their_mean_size": 12.2}, "rev-vdW-DF2 against r²SCAN+rVV10": {"on_each_member's_sign": {"agree": 3, "disagree": 0}, "on_each_pair's_order": {"agree": 3, "disagree": 0}, "mean_difference": 0.2, "mean_absolute_difference_as_percent_of_the_mean_size": 13.1, "mean_absolute_difference_in_changes_between_members_as_percent_of_their_mean_size": 5.8}, "HSE06 against r²SCAN+rVV10": {"on_each_member's_sign": {"agree": 3, "disagree": 0}, "on_each_pair's_order": {"agree": 3, "disagree": 0}, "mean_difference": 0.157, "mean_absolute_difference_as_percent_of_the_mean_size": 10.3, "mean_absolute_difference_in_changes_between_members_as_percent_of_their_mean_size": 7.2}}}, {"quantity": "the rise of the vacuum level over the slab's inside, in eV", "methods_and_checks": ["r²SCAN+rVV10, on the lowest structures that a search on learned potentials and DFT's relaxations found. A mean or a change counts from the starting surface. RPBE, rev-vdW-DF2 and HSE06 are single points on the r²SCAN+rVV10 structures and lattice, and of those only rev-vdW-DF2 has dispersion. The cell keeps the untreated lattice, so a modified layer can be strained. Energies have no zero-point, thermal or spin–orbit terms, and none is a barrier. These values haven't been checked against measurements. A rebuilt layer's shift of levels depends on the structure that its search ended in, which all the methods share. In 76 such layers a second search moved it by a mean 22% (0.24 eV) in r²SCAN+rVV10, and by up to 2 eV, with a change of sign. It moved 78 plain overlayers' shifts by a mean 4%, and seven of those by 0.05 to 0.5 eV."], "members": [{"member": "F", "r²SCAN+rVV10": -0.24, "RPBE": -0.19, "rev-vdW-DF2": -0.25, "HSE06": -0.11}, {"member": "Cl", "r²SCAN+rVV10": 2.18, "RPBE": 2.16, "rev-vdW-DF2": 2.06, "HSE06": 2.31}, {"member": "Br", "r²SCAN+rVV10": 2.31, "RPBE": 2.28, "rev-vdW-DF2": 2.17, "HSE06": 2.43}], "agreement": {"margin": 0.03, "all methods": {"on_each_member's_sign": {"agree": 3, "disagree": 0}, "on_each_pair's_order": {"agree": 3, "disagree": 0}}, "RPBE against r²SCAN+rVV10": {"on_each_member's_sign": {"agree": 3, "disagree": 0}, "on_each_pair's_order": {"agree": 3, "disagree": 0}, "mean_difference": 0.0, "mean_absolute_difference_as_percent_of_the_mean_size": 2.1, "mean_absolute_difference_in_changes_between_members_as_percent_of_their_mean_size": 3.1}, "rev-vdW-DF2 against r²SCAN+rVV10": {"on_each_member's_sign": {"agree": 3, "disagree": 0}, "on_each_pair's_order": {"agree": 3, "disagree": 0}, "mean_difference": -0.09, "mean_absolute_difference_as_percent_of_the_mean_size": 5.7, "mean_absolute_difference_in_changes_between_members_as_percent_of_their_mean_size": 5.1}, "HSE06 against r²SCAN+rVV10": {"on_each_member's_sign": {"agree": 3, "disagree": 0}, "on_each_pair's_order": {"agree": 3, "disagree": 0}, "mean_difference": 0.127, "mean_absolute_difference_as_percent_of_the_mean_size": 8.0, "mean_absolute_difference_in_changes_between_members_as_percent_of_their_mean_size": 0.4}}}, {"quantity": "the energy to take off MgX₂(g), in eV", "methods_and_checks": ["r²SCAN+rVV10. Each value is one local removal from the lowest structure that a search found, with ligands from within 5 Å. What stays behind was only relaxed, so a value is an upper bound, and can jump by several eV between members with the atom that was within reach and how well its hole heals. All the methods share those structures, so their agreement doesn't make such a jump a trend in etching. None has been checked against a measurement. RPBE, rev-vdW-DF2 and HSE06 are single points on the r²SCAN+rVV10 structures and lattice, and of those only rev-vdW-DF2 has dispersion. The cell keeps the untreated lattice, so a modified layer can be strained. Energies have no zero-point, thermal or spin–orbit terms, and none is a barrier."], "members": [{"member": "F", "note": "Bonds cut: 3 Mg–O and 5 Mg–F. It had 2 of its 2 ligands already.", "r²SCAN+rVV10": 6.08, "RPBE": 4.0, "rev-vdW-DF2": 5.25, "HSE06": 5.19}, {"member": "Cl", "note": "Bonds cut: 1 Mg–O and 6 Mg–Cl. It had 2 of its 2 ligands already.", "r²SCAN+rVV10": 3.6, "RPBE": 1.93, "rev-vdW-DF2": 3.2, "HSE06": 2.73}, {"member": "Br", "note": "Bonds cut: 5 Mg–Br. It had 2 of its 2 ligands already.", "r²SCAN+rVV10": 2.48, "RPBE": 1.59, "rev-vdW-DF2": 2.22, "HSE06": 2.02}], "agreement": {"margin": 0.03, "all methods": {"on_each_member's_sign": {"agree": 3, "disagree": 0}, "on_each_pair's_order": {"agree": 3, "disagree": 0}}, "RPBE against r²SCAN+rVV10": {"on_each_member's_sign": {"agree": 3, "disagree": 0}, "on_each_pair's_order": {"agree": 3, "disagree": 0}, "mean_difference": -1.55, "mean_absolute_difference_as_percent_of_the_mean_size": 38.2, "mean_absolute_difference_in_changes_between_members_as_percent_of_their_mean_size": 33.1}, "rev-vdW-DF2 against r²SCAN+rVV10": {"on_each_member's_sign": {"agree": 3, "disagree": 0}, "on_each_pair's_order": {"agree": 3, "disagree": 0}, "mean_difference": -0.497, "mean_absolute_difference_as_percent_of_the_mean_size": 12.3, "mean_absolute_difference_in_changes_between_members_as_percent_of_their_mean_size": 15.8}, "HSE06 against r²SCAN+rVV10": {"on_each_member's_sign": {"agree": 3, "disagree": 0}, "on_each_pair's_order": {"agree": 3, "disagree": 0}, "mean_difference": -0.74, "mean_absolute_difference_as_percent_of_the_mean_size": 18.3, "mean_absolute_difference_in_changes_between_members_as_percent_of_their_mean_size": 11.9}}}]}